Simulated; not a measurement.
{"series": "Defects on a site of Ge in germanium, at the charge +1", "what_changes": "the guest", "about": "These values are gathered from the members' own records, and the series may have further members that aren't given here. A pair of members is compared in the methods that have both. The methods disagree on it if two put it in opposite orders, each by more than any stated margin, and it's otherwise too close to tell if one is within that margin. Signs are counted likewise. A percentage is null where the mean size is within the margin. Agreement between methods doesn't show that they're right.", "quantities": [{"quantity": "the relaxation volume with the Fermi level tied to the conduction band's edge, in Å³", "methods_and_checks": ["Plane-wave PAW DFT, from supercells' stresses, with each method on its own lattice. Against measurements, and as a share of their mean size, HSE06 missed the volumes of 12 dopants in Si, Ge, GaAs and diamond by 20% on average, the pressure shifts of 16 levels in Si, Ge, GaAs and InP by 19%, and the traceless dipoles of 6 defects in Si and diamond by 26%, with every clear sign right. Most of those levels' shifts are largely the band's own. No other host was checked, and so no oxide or nitride."], "members": [{"member": "Ag on a site of Ge", "note": "This volume may depend on the supercell."}, {"member": "As on a site of Ge", "HSE06": 10.3, "DD-r²SCAN": 10.3, "r²SCAN": 10.3}, {"member": "Au on a site of Ge", "note": "This volume may depend on the supercell."}, {"member": "Bi on a site of Ge", "note": "This volume may depend on the supercell."}, {"member": "Ir on a site of Ge", "note": "This volume may depend on the supercell."}, {"member": "N on a site of Ge", "note": "This volume may depend on the supercell."}, {"member": "P on a site of Ge", "note": "This volume may depend on the supercell."}, {"member": "Pd on a site of Ge", "note": "This volume may depend on the supercell."}, {"member": "Pt on a site of Ge", "note": "This volume may depend on the supercell."}, {"member": "Rh on a site of Ge", "note": "This volume may depend on the supercell."}, {"member": "S on a site of Ge", "note": "This volume may depend on the supercell."}, {"member": "Sb on a site of Ge", "note": "This volume may depend on the supercell."}, {"member": "Se on a site of Ge", "note": "This volume may depend on the supercell."}, {"member": "Y on a site of Ge", "note": "This volume may depend on the supercell."}]}]}